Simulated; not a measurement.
{"title": "Ordered monolayers of R–PO(OH)₂ (R = pentafluorophenyl) on bare Cu(111)", "method": "Plane-wave PAW DFT in VASP 6.6.1, at 0 K with no vibrations. rev-vdW-DF2 relaxed the structures, and r²SCAN+rVV10, optB88-vdW and BEEF-vdW are single points on those. The three vdW-DFs use VASP's recommended PAW datasets at 500 eV, and r²SCAN+rVV10 harder ones at 600 eV. The single points have real-space projectors, a dipole correction and on a metal a finer mesh of k-points than the relaxations. Smearing is Gaussian, of 0.15 eV on a metal and otherwise 0.03, and energies are extrapolated to none. At each density, rigid molecules with extended chains were packed from random starts, the learned potential PET-MAD-S with D3 relaxed and varied the best of those, and DFT relaxed the lowest few. The free molecule is the lowest of up to four conformers, with its chain extended. A second search on the potential began from the lowest arrangements of the heads and their protons that it had found with ethyl tails.", "known_errors": "This kind of calculation missed our marks against measured monolayers, each of which was compared at its measured density, or else at the one with the lowest energy per molecule. For 33 layers the change of work function was off by 0.5 to 0.6 eV (69 to 87%, by the functional), mostly too negative, which is about as poor as guessing one value. Only 8 of those were measured from a clean face, and there rev-vdW-DF2 was off by 0.4 eV (56%). The tilts of 22 were off by 23° (109%), mostly too large. The thicknesses of 13 were off by 18%, and the densities of 18 by 19%, both mostly too small. The energies are unchecked. A second, harder search of 55 random layers found a packing over 0.1 eV lower for 3 of them, by up to 0.3 eV (16%). It moved their changes of work function, which depend strongly on the packing, by about 0.14 eV (12%) on average, and by up to 1.6 eV. Finer k-points moved 16 layers' energies by at most 0.02 eV (0.3% on average). The layer is a perfect crystal with at most three molecules in its cell, on a flat face. So small a cell can space the heads unevenly, which overstates a layer's crowding. A real layer has disordered chains, domains and pinholes, and may rebuild the face, as thiolates do on Cu, Ag and Au by binding adatoms. The search started from the stated form of the head, with acidic protons free to move, so another form may be lower. No barrier to forming the layer, or to its falling apart, was calculated. The energies leave out the entropy that a gas loses on binding, and any solvent, so they don't by themselves say which density forms. ", "face": {"name": "bare Cu(111)", "made": "The slab was cut from the bulk crystal, with 4 atomic layers. The lowest 2 are held at the bulk's places. It keeps the lattice constants of r²SCAN+rVV10, and was relaxed again in each layer's own cell."}, "molecule": {"formula": "C₆H₂F₅O₃P", "smiles": "OP(=O)(O)c1c(F)c(F)c(F)c(F)c1F", "R": "pentafluorophenyl"}, "equation": "R–PO(OH)₂ → RPO₃H* + ½ H₂", "notation": "* marks what is on the face, and a negative energy is downhill from the clean face and the gas. A tilt is from the face's normal, and the thickness runs from the clean face's highest atom to each molecule's highest, both other than H, and is averaged over the cell's molecules. The change of work function is that of the vacuum level over the face, against that under the slab.", "layers": [{"molecules_per_nm²": 3.64, "area_per_molecule_Å²": 27.4, "molecules_in_the_cell": 2, "k_points": "4×8", "energy_per_area_in_rev-vdW-DF2_eV_per_nm²": -6.2, "work_function_of_the_clean_slab_eV": {"rev-vdW-DF2": 5.05, "r²SCAN+rVV10": 4.93, "optB88-vdW": 5.06, "BEEF-vdW": 4.97}, "tilt_of_each_tail_degrees": [10, 50], "thickness_Å": 8.1, "each_molecule's_bonds_to_the_face_Å": ["O–Cu 2.13, O–Cu 2.14", "O–Cu 2.00, O–Cu 2.00"], "packings_relaxed_with_the_potential": 236, "DFT's_other_packings_above_it_eV_per_molecule": [0.02, 0.05, 0.07, 0.07]}, {"molecules_per_nm²": 3.04, "area_per_molecule_Å²": 32.9, "molecules_in_the_cell": 1, "k_points": "6×8", "energy_per_area_in_rev-vdW-DF2_eV_per_nm²": -4.9, "work_function_of_the_clean_slab_eV": {"rev-vdW-DF2": 5.06, "r²SCAN+rVV10": 4.94, "optB88-vdW": 5.07, "BEEF-vdW": 4.97}, "tilt_of_each_tail_degrees": [45], "thickness_Å": 7.3, "each_molecule's_bonds_to_the_face_Å": ["O–Cu 2.09, O–Cu 2.19, O–Cu 2.27"], "packings_relaxed_with_the_potential": 201, "DFT's_other_packings_above_it_eV_per_molecule": [0.1, 0.22, 0.22]}, {"molecules_per_nm²": 2.6, "area_per_molecule_Å²": 38.4, "molecules_in_the_cell": 1, "k_points": "7×7", "energy_per_area_in_rev-vdW-DF2_eV_per_nm²": -3.3, "work_function_of_the_clean_slab_eV": {"rev-vdW-DF2": 5.08, "r²SCAN+rVV10": 4.97, "optB88-vdW": 5.09, "BEEF-vdW": 4.99}, "tilt_of_each_tail_degrees": [43], "thickness_Å": 7.1, "each_molecule's_bonds_to_the_face_Å": ["O–Cu 2.01, O–Cu 2.01"], "packings_relaxed_with_the_potential": 210, "DFT's_other_packings_above_it_eV_per_molecule": [0.0, 0.02, 0.03]}], "between_the_densities": {"molecules_per_nm²_with_the_lowest_energy_per_molecule": {"rev-vdW-DF2": 3.64, "r²SCAN+rVV10": 3.64, "optB88-vdW": 3.64, "BEEF-vdW": 3.64}, "one_density_is_within_0.05_eV_of_the_lowest_in_every_method": true, "energy_of_each_added_molecule_eV": {"from 3.04 to 3.64 per nm²": {"rev-vdW-DF2": -2.2, "r²SCAN+rVV10": -2.7, "optB88-vdW": -2.6, "BEEF-vdW": -1.3}}, "note": "An added molecule's energy is a small difference between two layers, which magnifies their errors several times."}, "structure_of_one_layer": {"molecules_per_nm²": 3.64, "cell_Å": [[10.07, 4.36, 0.0], [-2.518, 4.36, 0.0], [0.0, 0.0, 36.0]], "atoms_Å": ["Cu 0.00 1.45 1.00 held", "Cu 1.26 0.73 3.06 held", "Cu 0.00 4.35 5.17", "Cu 1.29 3.63 7.30", "Cu 1.26 3.63 1.00 held", "Cu 2.52 2.91 3.06 held", "Cu 3.79 2.19 5.12", "Cu 2.49 5.84 7.24", "Cu -1.26 3.63 1.00 held", "Cu 0.00 2.91 3.06 held", "Cu 1.26 2.20 5.14", "Cu 2.51 1.46 7.14", "Cu 2.52 1.45 1.00 held", "Cu 1.26 5.09 3.06 held", "Cu 2.50 4.38 5.17", "Cu 3.79 3.66 7.14", "Cu 3.78 3.63 1.00 held", "Cu 5.04 2.91 3.06 held", "Cu 3.78 6.54 5.15", "Cu 5.06 5.82 7.31", "Cu 5.04 5.81 1.00 held", "Cu 6.29 5.09 3.06 held", "Cu 7.55 4.37 5.10", "Cu 6.29 8.01 7.15", "Cu 2.52 5.81 1.00 held", "Cu 3.78 5.09 3.06 held", "Cu 5.03 4.38 5.13", "Cu 6.31 3.66 7.15", "Cu 6.29 3.63 1.00 held", "Cu 5.04 7.27 3.06 held", "Cu 6.27 6.54 5.13", "Cu 7.56 5.82 7.15", "Cu 7.55 5.81 1.00 held", "Cu 8.81 5.09 3.06 held", "Cu 10.09 4.37 5.14", "Cu -1.28 3.65 7.29", "Cu 6.29 7.99 1.00 held", "Cu 7.55 7.27 3.06 held", "Cu 8.81 6.56 5.13", "Cu -0.02 1.46 7.17", "O -1.16 3.74 9.41", "P 0.03 2.97 9.97", "O 1.40 3.39 9.43", "O -0.24 1.44 9.64", "C 0.04 3.16 11.77", "C -0.14 2.11 12.68", "F -0.27 0.82 12.27", "C -0.19 2.33 14.05", "F -0.35 1.29 14.90", "C -0.05 3.62 14.56", "F -0.09 3.84 15.88", "C 0.13 4.69 13.67", "F 0.24 5.94 14.15", "C 0.17 4.44 12.31", "F 0.30 5.51 11.48", "H 0.47 0.73 9.75", "O 2.49 6.41 9.16", "P 3.67 5.95 10.03", "O 5.01 5.90 9.31", "O 3.35 4.58 10.73", "C 3.80 7.17 11.37", "C 3.30 7.00 12.67", "F 2.88 5.79 13.11", "C 3.23 8.05 13.58", "F 2.75 7.85 14.82", "C 3.67 9.32 13.21", "F 3.60 10.35 14.07", "C 4.19 9.52 11.93", "F 4.63 10.75 11.57", "C 4.26 8.45 11.05", "F 4.79 8.69 9.82", "H 2.61 4.06 10.27"]}, "run_times": ["rev-vdW-DF2 relaxation of a molecule in VASP, with the learned potential PET-MAD-S choosing the steps, 3 runs (17 atoms): 539 to 805 s each on 32 vCPUs (AMD EPYC).", "single points of a molecule in VASP, in rev-vdW-DF2, optB88-vdW, BEEF-vdW (17 atoms): 425 s on 32 vCPUs (AMD EPYC).", "single points of a molecule in VASP, in r²SCAN+rVV10 (17 atoms): 292 s on 32 vCPUs (AMD EPYC).", "rev-vdW-DF2 relaxation of a molecule in VASP, with the learned potential PET-MAD-S choosing the steps (2 atoms): 160 s on 8 vCPUs (AMD EPYC).", "single points of a molecule in VASP, in rev-vdW-DF2, optB88-vdW, BEEF-vdW (2 atoms): 206 s on 8 vCPUs (AMD EPYC).", "single points of a molecule in VASP, in r²SCAN+rVV10 (2 atoms): 183 s on 8 vCPUs (AMD EPYC).", "search over packings with the learned potential PET-MAD-S and D3, 6 runs (64 to 72 atoms): 312 to 490 s each on 32 vCPUs (AMD EPYC, Intel Xeon).", "rev-vdW-DF2 relaxation in VASP, with the learned potential PET-MAD-S choosing the steps, 5 runs (72 atoms): 2,905 to 4,461 s each on 32 vCPUs (AMD EPYC).", "rev-vdW-DF2 relaxation in VASP, with the learned potential PET-MAD-S choosing the steps, 15 runs (24 to 44 atoms): 605 to 7,616 s each on 16 vCPUs (AMD EPYC, Intel Xeon).", "single points in VASP, in rev-vdW-DF2, optB88-vdW, BEEF-vdW, 2 runs (72 atoms): 3,808 to 4,124 s each on 32 vCPUs (AMD EPYC).", "single points in VASP, in rev-vdW-DF2, optB88-vdW, BEEF-vdW, 6 runs (24 to 44 atoms): 2,050 to 3,795 s each on 16 vCPUs (AMD EPYC, Intel Xeon).", "single points in VASP, in r²SCAN+rVV10, 6 runs (24 to 72 atoms): 1,067 to 3,653 s each on 32 vCPUs (AMD EPYC, Intel Xeon).", "single points in VASP, in rev-vdW-DF2, with spin (72 atoms): 1,076 s on 32 vCPUs (AMD EPYC).", "search over packings with the learned potential PET-MAD-S and D3, 12 runs (36 to 44 atoms): 176 to 338 s each on 16 vCPUs (AMD EPYC, Intel Xeon).", "single points in VASP, in rev-vdW-DF2, with spin, 2 runs (40 to 44 atoms): 868 to 1,176 s each on 16 vCPUs (AMD EPYC)."]}